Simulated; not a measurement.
{"formula": "V6InGe", "space_group": "Pm-3", "property": "altermagnetism and spin splitting", "method": {"name": "r²SCAN", "program": "dft", "known_error": "Its classing of a given order agreed with a second analysis for all 137 antiferromagnets in our tests, so it is as sure as the calculated order and structure."}, "notes": ["The remaining notes are on the crystal's structure and ground state.", "r²SCAN can give a metal moments that are too large, or that the real one lacks, and can choose the wrong order."], "caution": "The crystal's structure or ground state is in some doubt; see the notes after the results.", "structure": {"cell": {"a": 4.916}, "sites": [["V", "6f", 0.258, 0, 0.5], ["In", "1a", 0, 0, 0], ["Ge", "1b", 0.5, 0.5, 0.5]], "relaxed_in": "r²SCAN", "starting_structure": "a guess, made by putting other elements into another crystal's structure, and relaxing or resizing it with learned potentials"}, "values": {"is_altermagnet": false, "largest_spin_moment_within_a_sphere_μB": 1.32}, "ground_state": {"method": "r²SCAN", "program": "dft", "energy_above_hull_meV_per_atom": 67, "magnetic_order": "antiferromagnetic"}, "notes_on_the_results": {"notes": ["In the calculated order, spins are opposed in all of the V–V pairs at 2.38 Å and in all at 2.54 Å. The real crystal's pattern can be another.", "It isn't an altermagnet, since an inversion takes one spin's atoms to the other's, which makes the two spins' bands the same at every k-point. None of the orders that were searched is one.", "The remaining notes are on the crystal's structure and ground state.", "In its magnetic order, a distortion strains the crystal by up to 0.5% and shifts atoms by up to 0.05 Å, which is averaged out in the structure that is given."]}}